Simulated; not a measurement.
{"material": "P-3m1 ZrSe₂(0001) on Pnnm Bi₂O₂S(110)", "family": "junctions of semiconductors and insulators", "design": {"substrate": "Bi2O2S", "film": "ZrSe2", "fit": 1}, "method": "One abrupt interface between two stoichiometric slabs in vacuum, at 0 K, with the film strained to the substrate. Indices are on the axes of each space group's standard setting. Each crystal was relaxed beforehand in r²SCAN+rVV10 in VASP. The learned potential PET-MAD ranked its faces and endings, and with D3 chose the arrangement, and but for magnetic metals and some other magnets set the film's thinning and inner displacements and each slab's far face, which DFT holds as they are. r²SCAN+rVV10 in our DFT code (PAW, 480 eV, dipole correction) relaxed up to 6 Å on each side of the interface, and the same atoms of each slab alone, for up to three pairs of endings. The values are those of the pair with the highest work of separation less the cost of its two cuts, which is the potential's less what the bare slabs gain in DFT. Band edges are those of the unstrained bulk crystals in HSE06, plus any spin–orbit shift, lined up by the atoms' potentials in each slab's middle, and followed to the interface along any field there. The spin–orbit shifts of Bi₂O₂S are HSE06's own, on that build. They're how far the whole zone's edges move, against the mean potential, when the coupling is turned on. The spin–orbit shifts of ZrSe₂ are from r²SCAN in VASP.", "check_against_measurements": {"summary": "The valence offsets were compared with published measurements on 103 pairs, whatever face was measured, and the conduction offsets on 40, many of them derived from measured gaps. They were 0.91 and 0.93 eV off (root mean square). Half of the valence offsets were within 0.38 eV, but 19 missed by over 1 eV, and the worst by 3.9 eV. Sorted afterwards, those with a face that is said to be made neutral by a partly filled plane, or with a warning of a field, did no better than predicting no change, and those with a gap of over 6 eV were about 1.2 eV off. The work and the dipole are unchecked. About a fifth of the library was added after this comparison: most of its magnets, ordered alloys and semimetals, every crystal of over 24 atoms, and those with Pr, Nd or a noble gas.", "properties": {"valence offset": {"bar": "missed, with a mean error in a change of 0.92 eV, against a bar of 0.35 and 1.76 for predicting no change", "least_change_taken_as_resolved": "0.95 eV"}, "conduction offset": {"bar": "missed, with a mean error in a change of 0.70 eV, against a bar of 0.35 and 1.42 for predicting no change", "least_change_taken_as_resolved": "0.95 eV"}}}, "warnings": ["Nothing tests how far the two crystals would react in time, or whether this interface could be grown. Other faces, endings or oxygen contents can give very different values."], "caution": "Some of these results are doubtful; see the notes after them.", "substrate": {"formula": "Bi2O2S", "space_group": "Pnnm", "lattice_lengths_A": [3.871, 11.922, 3.836], "face": "(110)", "cells_in_the_ending": 1, "outer_planes_before_relaxing": "Bi, BiO at 0.5 Å, O at 0.9 Å, S₂ at 1.6 Å", "on_the_relaxed_bare_face": "each element's outermost atom lies at a depth of 0.0 Å for Bi, 0.1 Å for O and 1.2 Å for S", "hse06_gap_eV": 1.23, "r2scan_rvv10_gap_without_spin_orbit_coupling_eV": 1.17, "spin_orbit_coupling_included": true, "bare_ionisation_energy_eV": 5.11, "bare_electron_affinity_eV": 3.88}, "film": {"formula": "ZrSe2", "space_group": "P-3m1", "lattice_lengths_A": [3.796, 3.796, 6.192], "face": "(0001)", "cells_in_the_ending": 1, "outer_planes_before_relaxing": "Se, Zr at 1.6 Å", "on_the_relaxed_bare_face": "each element's outermost atom lies at a depth of 0.0 Å for Se and 1.6 Å for Zr", "note": "The lattice lengths are the unstrained crystal's, and the bare levels the strained film's.", "hse06_gap_eV": 0.85, "r2scan_rvv10_gap_without_spin_orbit_coupling_eV": 0.6, "spin_orbit_coupling_included": true, "bare_ionisation_energy_eV": 5.87, "bare_electron_affinity_eV": 5.02}, "fit": "4 cells of ZrSe₂(0001) on 1 of Bi₂O₂S(110), with [11-20] along [001], in 48.1 Å² and 108 atoms; the film is strained by +1.1% and −4.7% in the plane and +2.8% along its normal", "values": {"valence_offset_eV": -0.08, "conduction_offset_eV": -0.45, "work_of_separation_J_per_m2": 0.33, "shortest_distance_across_A": 3.32, "interface_dipole_eV": 0.68, "alignment": "between types I and II, as the two valence edges are nearly level"}, "standard_errors": {}, "definitions": {"valence_offset_eV": "The film's valence edge less the substrate's.", "conduction_offset_eV": "The film's conduction edge less the substrate's.", "work_of_separation_J_per_m2": "The energy to part the interface into two relaxed slabs, with the film still strained.", "shortest_distance_across_A": "The shortest distance between an atom of the substrate and one of the film.", "interface_dipole_eV": "How far joining raises the film's levels against the substrate's, from where a common vacuum level puts them."}, "search": ["the learned potential PET-MAD, with D3's dispersion, relaxed 32 placings, and has a work of separation of 0.43 J/m² for this one", "Bi₂O₂S ends, before relaxing and in one cell of its face, in Bi, BiO at 0.5 Å, O at 0.9 Å, S₂ at 1.6 Å", "ZrSe₂ ends, before relaxing and in one cell of its face, in Se, Zr at 1.6 Å"], "other_endings": [], "bonding": "shortest distance across 3.32 Å (Se–O, the film's atom first); contacts within 1.17 times their covalent radii and 0.7 Å of both atoms' shortest: none", "structure": {"cell_A": [[3.836, 0.0, 0.0], [0.0, 12.534, 0.0], [0.0, 0.0, 60.48]], "symbols": "Bi O Bi O S S O Bi O Bi Bi O Bi O S S O Bi O Bi Bi O Bi O S S O Bi O Bi Bi O Bi O S S O Bi O Bi Bi O Bi O S S O Bi O Bi Bi O Bi O S S O Bi O Bi Se Zr Se Se Zr Se Se Zr Se Se Zr Se Se Zr Se Se Zr Se Se Zr Se Se Zr Se Se Zr Se Se Zr Se Se Zr Se Se Zr Se Se Zr Se Se Zr Se Se Zr Se Se Zr Se", "substrate_atoms": 60, "positions_from_the_learned_potential_A": [[3.69, 1.4, 7.42], [1.91, 2.75, 7.49], [1.89, 7.72, 7.7], [3.83, 8.95, 7.9], [0.01, 5.87, 8.75], [1.98, 12.23, 8.63], [3.83, 2.37, 9.34], [1.89, 3.64, 9.45], [1.91, 8.57, 9.69], [3.82, 9.74, 9.97], [3.81, 0.64, 10.9], [1.92, 1.94, 11.23], [1.91, 6.81, 11.36], [3.83, 8.13, 11.57], [0.0, 4.78, 12.33], [1.92, 11.05, 12.33], [0.0, 1.41, 13.03], [1.92, 2.66, 13.34], [1.92, 7.54, 13.46], [0.0, 8.73, 13.94], [0.0, 12.17, 14.4], [1.92, 0.83, 14.88], [1.92, 5.71, 15.0], [0.0, 6.96, 15.3], [0.0, 3.59, 16.01], [1.92, 9.85, 16.01], [0.0, 0.21, 16.71], [1.92, 1.46, 17.02], [1.92, 6.34, 17.14], [0.0, 7.53, 17.62], [0.0, 10.98, 18.08], [1.92, 12.17, 18.56], [1.92, 4.52, 18.68], [0.0, 5.76, 18.99], [0.0, 2.39, 19.69], [1.92, 8.66, 19.69], [0.0, 11.55, 20.4], [1.92, 0.27, 20.71], [1.92, 5.15, 20.82], [0.0, 6.34, 21.3], [0.0, 9.78, 21.76], [1.92, 10.97, 22.24], [1.92, 3.32, 22.36], [0.0, 4.57, 22.67], [3.83, 1.19, 23.22], [1.9, 7.37, 23.32], [0.0, 10.4, 24.09], [1.92, 11.7, 24.35], [1.92, 4.01, 24.48], [0.06, 5.35, 24.81], [0.0, 8.77, 25.74], [1.92, 9.95, 25.96], [1.93, 2.41, 26.29], [0.01, 3.64, 26.37], [0.01, 0.09, 26.93], [1.91, 6.35, 26.99], [0.0, 9.55, 27.76], [1.91, 10.79, 27.99], [1.93, 3.36, 28.21], [0.02, 4.67, 28.31], [1.98, 1.66, 53.06], [0.06, 0.66, 51.47], [0.06, 2.77, 49.88], [1.99, 1.78, 46.86], [0.07, 0.76, 45.26], [0.07, 2.87, 43.66], [1.99, 1.78, 40.5], [0.07, 0.76, 38.9], [0.07, 2.87, 37.29], [1.96, 1.87, 34.3], [0.04, 0.86, 32.73], [0.04, 2.97, 31.13], [0.06, 4.8, 53.06], [1.98, 3.79, 51.47], [1.98, 5.91, 49.88], [0.07, 4.91, 46.86], [1.99, 3.89, 45.26], [1.99, 6.01, 43.66], [0.07, 4.91, 40.5], [1.99, 3.89, 38.9], [1.99, 6.01, 37.29], [0.04, 5.04, 34.29], [1.96, 4.0, 32.74], [1.96, 6.1, 31.07], [1.98, 7.93, 53.06], [0.06, 6.92, 51.47], [0.06, 9.04, 49.88], [1.99, 8.04, 46.86], [0.07, 7.02, 45.26], [0.07, 9.14, 43.66], [1.99, 8.04, 40.5], [0.07, 7.02, 38.9], [0.07, 9.14, 37.29], [1.96, 8.13, 34.26], [0.04, 7.14, 32.68], [0.04, 9.26, 31.09], [0.06, 11.06, 53.06], [1.98, 10.06, 51.47], [1.98, 12.17, 49.88], [0.07, 11.18, 46.86], [1.99, 10.16, 45.26], [1.99, 12.27, 43.66], [0.07, 11.18, 40.5], [1.99, 10.16, 38.9], [1.99, 12.27, 37.29], [0.04, 11.27, 34.3], [1.96, 10.27, 32.71], [1.96, 12.4, 31.11]], "relaxed_positions_A": [[3.69, 1.4, 7.42], [1.91, 2.75, 7.49], [1.89, 7.72, 7.7], [3.83, 8.95, 7.9], [0.01, 5.87, 8.75], [1.98, 12.23, 8.63], [3.83, 2.37, 9.34], [1.89, 3.64, 9.45], [1.91, 8.57, 9.69], [3.82, 9.74, 9.97], [3.81, 0.64, 10.9], [1.92, 1.94, 11.23], [1.91, 6.81, 11.36], [3.83, 8.13, 11.57], [0.0, 4.78, 12.33], [1.92, 11.05, 12.33], [0.0, 1.41, 13.03], [1.92, 2.66, 13.34], [1.92, 7.54, 13.46], [0.0, 8.73, 13.94], [0.0, 12.17, 14.4], [1.92, 0.83, 14.88], [1.92, 5.71, 15.0], [0.0, 6.96, 15.3], [0.0, 3.59, 16.01], [1.92, 9.85, 16.01], [0.0, 0.21, 16.71], [1.92, 1.46, 17.02], [1.92, 6.34, 17.14], [0.0, 7.53, 17.62], [0.0, 10.98, 18.08], [1.92, 12.17, 18.56], [1.92, 4.52, 18.68], [0.0, 5.76, 18.99], [0.0, 2.39, 19.69], [1.92, 8.66, 19.69], [0.0, 11.55, 20.4], [1.92, 0.27, 20.71], [1.92, 5.15, 20.82], [0.0, 6.34, 21.3], [0.0, 9.78, 21.76], [1.92, 10.97, 22.24], [1.92, 3.32, 22.36], [0.0, 4.57, 22.67], [3.83, 1.2, 23.26], [1.91, 7.34, 23.37], [-0.0, 10.4, 24.12], [1.92, 11.7, 24.34], [1.92, 4.02, 24.48], [0.02, 5.34, 24.78], [-0.0, 8.79, 25.75], [1.92, 9.95, 25.99], [1.93, 2.4, 26.3], [0.01, 3.63, 26.38], [0.0, 0.09, 27.01], [1.92, 6.33, 27.07], [-0.0, 9.53, 27.79], [1.91, 10.78, 28.0], [1.92, 3.32, 28.23], [0.02, 4.67, 28.3], [1.95, 1.64, 53.12], [0.04, 0.64, 51.53], [0.04, 2.75, 49.94], [1.96, 1.76, 46.92], [0.04, 0.74, 45.32], [0.04, 2.85, 43.72], [1.96, 1.76, 40.56], [0.04, 0.74, 38.95], [0.04, 2.85, 37.35], [1.96, 1.86, 34.35], [0.04, 0.85, 32.76], [0.04, 2.96, 31.17], [0.04, 4.78, 53.12], [1.95, 3.77, 51.53], [1.96, 5.89, 49.94], [0.04, 4.89, 46.92], [1.96, 3.87, 45.32], [1.96, 5.99, 43.72], [0.04, 4.89, 40.56], [1.96, 3.87, 38.95], [1.96, 5.99, 37.35], [0.04, 5.02, 34.33], [1.96, 3.98, 32.76], [1.96, 6.09, 31.1], [1.95, 7.91, 53.12], [0.04, 6.9, 51.53], [0.04, 9.02, 49.94], [1.96, 8.02, 46.92], [0.04, 7.0, 45.32], [0.04, 9.12, 43.72], [1.96, 8.02, 40.56], [0.04, 7.0, 38.95], [0.04, 9.12, 37.35], [1.96, 8.12, 34.29], [0.04, 7.12, 32.7], [0.04, 9.25, 31.1], [0.04, 11.04, 53.12], [1.95, 10.04, 51.53], [1.96, 12.15, 49.94], [0.04, 11.16, 46.92], [1.96, 10.14, 45.32], [1.96, 12.25, 43.72], [0.04, 11.16, 40.56], [1.96, 10.14, 38.95], [1.96, 12.25, 37.35], [0.04, 11.25, 34.32], [1.96, 10.25, 32.71], [1.96, 12.41, 31.14]], "largest_force_eV_per_A": 0.019}, "notes_on_the_results": {"warnings": ["The comparison with measurements had no search of the whole zone, and took every spin–orbit shift from r²SCAN, so it doesn't test how the edges of Bi₂O₂S are found here."]}, "run_times": ["structure search with the learned potential PET-MAD and D3 (108 atoms): 190 s on 16 vCPUs (AMD EPYC).", "r²SCAN+rVV10 potentials and edges of a bulk crystal in our DFT code, 2 runs (3 to 10 atoms): 5 to 6 s each on 16 vCPUs (AMD EPYC).", "HSE06 band edges of a bulk crystal in our DFT code, 2 runs (3 to 10 atoms): 7 to 12 s each on 16 vCPUs (AMD EPYC).", "r²SCAN+rVV10 relaxation of a slab in our DFT code, 3 runs (48 to 108 atoms): 39 to 501 s each on 16 vCPUs (AMD EPYC, Intel Xeon).", "r²SCAN+rVV10 single point of a slab in our DFT code, 3 runs (48 to 108 atoms): 34 to 204 s each on 16 vCPUs (AMD EPYC, Intel Xeon).", "HSE06 band edges of Bi₂O₂S, at listed points and over the zone, in our DFT code (10 atoms): 16 s on 16 vCPUs (AMD EPYC).", "HSE06 band edges of Bi₂O₂S over the zone, without and with spin–orbit coupling, each started from r²SCAN, in our DFT code (10 atoms): 203 s on 16 vCPUs (Intel Xeon).", "HSE06 band edges of ZrSe₂, at listed points and over the zone, in our DFT code (3 atoms): 12 s on 16 vCPUs (AMD EPYC)."]}